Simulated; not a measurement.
{"material": "amorphous Si₈₄Ta₁₆ oxide", "family": "silicate, aluminate and oxynitride glasses", "design": {"Al": 0, "Mg": 0, "Sr": 0, "La": 0, "Y": 0, "Sc": 0, "Ta": 16, "Ti": 0, "nitrogen": 0}, "nominal_atomic_percent": {"Si": 27.27, "Ta": 5.2, "O": 67.53}, "method": "One small cell of this glass, which a learned potential quenched from the melt. r²SCAN in the DFT code relaxed the atoms without spin, in a cell whose volume the potential had set, and HSE06 was run on the result. A gap lies between a cell's highest filled and lowest empty levels at Γ, so tail and defect states count. The formation energy is from the elements' crystals and O₂ and N₂ molecules, with no correction. The quench is many orders of magnitude faster than any real melt's, and the glass has no hydrogen or pores, so a deposited film may be denser or lighter. This composition may crystallise or unmix when it is really melted.", "check_against_measurements": "None of these values has been checked against measurements.", "atoms_in_the_cell": {"O": 54, "Si": 22, "Ta": 4}, "shows_crystalline_order": false, "formation_energy_ev_per_atom": -2.917, "r2scan_gap_ev": 4.806, "hse06_gap_ev": 5.973, "relaxation": {"converged": true, "steps": 6, "energy_change_ev": -0.169, "largest_force_left_ev_per_angstrom": 0.025}, "structure_from_the_learned_potential": {"cubic_cell_side_angstrom": 10.783, "positions_angstrom": {"O": [[5.654, 3.566, 7.345], [6.088, 4.44, 9.756], [1.294, 1.089, 1.323], [3.819, 2.986, 9.193], [1.401, 9.617, 10.698], [7.6, 1.272, 3.205], [0.765, 5.555, 5.727], [6.657, 10.199, 8.015], [9.586, 1.264, 4.821], [9.673, 0.395, 1.013], [3.203, 9.255, 8.701], [4.701, 0.529, 9.339], [3.642, 1.397, 7.112], [8.251, 5.064, 6.243], [3.049, 4.826, 4.896], [5.21, 7.866, 7.902], [10.272, 6.892, 7.389], [9.912, 4.558, 8.674], [0.169, 5.107, 0.199], [5.255, 8.98, 0.022], [6.179, 4.674, 1.521], [9.75, 7.243, 1.274], [3.671, 3.994, 2.551], [3.243, 10.04, 5.117], [8.953, 9.149, 7.369], [3.062, 6.888, 6.496], [5.557, 5.953, 6.154], [0.594, 9.202, 8.315], [10.514, 2.537, 10.295], [8.024, 9.084, 0.689], [8.444, 4.142, 0.082], [9.03, 0.968, 7.29], [1.609, 6.869, 1.585], [10.198, 2.787, 1.959], [8.672, 10.711, 9.513], [5.721, 10.275, 2.384], [10.519, 5.367, 2.78], [5.448, 2.206, 2.166], [2.131, 7.232, 4.089], [10.426, 3.146, 6.536], [3.187, 2.184, 4.421], [9.381, 7.844, 9.589], [7.297, 2.536, 5.509], [1.558, 9.36, 2.502], [7.115, 0.793, 0.667], [4.147, 5.478, 8.371], [9.06, 3.597, 3.969], [5.857, 4.162, 4.035], [7.435, 6.543, 0.104], [1.147, 3.456, 3.685], [2.069, 0.763, 9.067], [3.892, 8.191, 2.219], [0.868, 0.837, 6.278], [3.49, 10.573, 1.181]], "Si": [[4.914, 4.098, 8.703], [9.944, 4.072, 10.211], [8.363, 10.62, 0.285], [10.045, 8.263, 8.174], [10.446, 3.813, 3.149], [2.218, 6.169, 5.313], [3.532, 1.45, 8.737], [4.633, 9.457, 1.483], [10.633, 1.681, 0.899], [5.302, 3.776, 2.546], [8.331, 2.155, 4.329], [6.436, 0.946, 2.135], [2.321, 7.906, 2.639], [2.742, 3.641, 3.85], [10.18, 1.556, 6.31], [0.157, 6.167, 1.429], [7.034, 4.957, 0.169], [4.488, 6.58, 7.214], [8.268, 10.488, 7.98], [8.628, 7.661, 0.205], [1.789, 9.911, 9.151], [1.891, 10.375, 1.265]], "Ta": [[2.668, 0.822, 5.632], [10.052, 5.043, 6.85], [5.107, 9.462, 8.982], [6.522, 4.301, 5.824]]}}, "structure_relaxed_by_dft": {"cubic_cell_side_angstrom": 10.783, "positions_angstrom": {"O": [[5.71, 3.561, 7.307], [6.082, 4.437, 9.73], [1.31, 1.13, 1.316], [3.85, 2.939, 9.128], [1.296, 9.659, 10.711], [7.628, 1.299, 3.163], [0.768, 5.521, 5.754], [6.681, 10.149, 8.156], [9.575, 1.217, 4.826], [9.687, 0.425, 1.058], [3.19, 9.205, 8.841], [4.676, 0.479, 9.38], [3.697, 1.255, 7.104], [8.26, 5.105, 6.209], [3.045, 4.849, 4.859], [5.152, 7.837, 7.962], [10.212, 6.899, 7.364], [9.918, 4.593, 8.689], [0.185, 5.103, 0.214], [5.272, 8.962, 0.099], [6.183, 4.71, 1.489], [9.717, 7.183, 1.304], [3.69, 4.008, 2.526], [3.049, 10.103, 5.037], [8.957, 9.161, 7.39], [3.054, 6.889, 6.48], [5.56, 5.948, 6.171], [0.618, 9.18, 8.294], [10.51, 2.539, 10.26], [8.073, 9.077, 0.692], [8.448, 4.166, 0.063], [8.949, 0.968, 7.291], [1.594, 6.928, 1.578], [10.221, 2.855, 1.895], [8.786, 10.703, 9.539], [5.683, 10.32, 2.417], [10.621, 5.364, 2.803], [5.483, 2.239, 2.116], [2.072, 7.242, 4.1], [10.3, 3.138, 6.536], [3.27, 2.201, 4.416], [9.457, 7.84, 9.613], [7.333, 2.572, 5.473], [1.535, 9.396, 2.51], [7.122, 0.752, 0.655], [4.127, 5.42, 8.313], [9.121, 3.578, 3.959], [5.877, 4.199, 4.0], [7.434, 6.56, 0.034], [1.18, 3.383, 3.691], [2.066, 0.74, 9.044], [3.865, 8.224, 2.278], [0.821, 0.859, 6.325], [3.459, 10.549, 1.146]], "Si": [[4.932, 4.069, 8.658], [9.957, 4.084, 10.222], [8.401, 10.612, 0.296], [10.049, 8.267, 8.171], [10.501, 3.805, 3.141], [2.2, 6.166, 5.308], [3.541, 1.396, 8.715], [4.608, 9.477, 1.532], [10.646, 1.707, 0.88], [5.319, 3.802, 2.518], [8.365, 2.15, 4.313], [6.448, 0.956, 2.118], [2.285, 7.943, 2.666], [2.779, 3.63, 3.832], [10.123, 1.535, 6.324], [0.173, 6.167, 1.442], [7.036, 4.975, 0.134], [4.471, 6.575, 7.209], [8.268, 10.477, 8.029], [8.646, 7.645, 0.2], [1.766, 9.894, 9.18], [1.857, 10.391, 1.263]], "Ta": [[2.604, 0.881, 5.626], [10.042, 5.044, 6.863], [5.097, 9.422, 9.059], [6.549, 4.327, 5.793]]}}, "run_times": ["a learned potential's quench at 7 K/ps in LAMMPS, 4 melts to a run, 4 runs (397 to 401 atoms): 3,185 to 3,726 s each on 4 vCPUs (AMD EPYC).", "a learned potential's quench of 6 small cells in LAMMPS (80 atoms): 226 s on 4 vCPUs (AMD EPYC).", "r²SCAN relaxation, 6 runs (80 atoms): 30 to 103 s each on 16 vCPUs (Intel Xeon).", "r²SCAN single point, 6 runs (80 atoms): 4 to 10 s each on 16 vCPUs (AMD EPYC, Intel Xeon).", "HSE06 single point, 6 runs (80 atoms): 16 to 52 s each on 16 vCPUs (AMD EPYC, Intel Xeon)."]}